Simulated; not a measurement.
{"formula": "Ra3NCl3", "space_group": "C2/m", "property": "Bader charges", "method": {"name": "r²SCAN+rVV10, with Bader's analysis of the density", "program": "our DFT code", "known_error": "In our tests on over 100 crystals, our DFT code's and VASP's mean charges of an element differed by 0.01 e in the median, and by about 0.3 e at most, in perchlorates, where our DFT code's match a calculation with all the electrons."}, "notes": ["A Bader charge is not an oxidation state: in a salt it's usually smaller, and in an alloy it also counts how the atoms share the space.", "Our own script averages the atoms' charges, and gives any maximum of the density on a bond between two like atoms of a non-metal or metalloid to those atoms.", "The values leave out spin–orbit coupling.", "The remaining notes are on the crystal's structure and ground state.", "Nearly all the compounds of Ra from which the hull is built are copies of like elements' compounds, so a missing competing phase is likelier than usual.", "The gap in r²SCAN+rVV10 is typically 20 to 30% too narrow, by our tests."], "structure": {"cell": {"a": 8.994, "b": 13.755, "c": 8.003, "beta": 100.45}, "sites": [["Ra", "4i", 0.1069, 0, 0.3165], ["Ra", "8j", 0.1976, 0.3525, 0.2231], ["N", "4i", 0.1796, 0, 0.6485], ["Cl", "4g", 0, 0.1645, 0], ["Cl", "4h", 0, 0.2503, 0.5], ["Cl", "4i", 0.3952, 0, 0.1406]], "relaxed_in": "r²SCAN+rVV10", "starting_structure": "a guess, made by putting other elements into another crystal's structure, with its cell estimated from like compounds, by learned potentials and a fit to DFT's volumes"}, "values": {"mean_charges_e": {"Ra": 1.49, "N": -1.89, "Cl": -0.86}, "mean_basin_volumes_Å3": {"Ra": 35.0, "N": 22.6, "Cl": 37.8}}, "ground_state": {"method": "r²SCAN+rVV10", "program": "our DFT code", "energy_above_hull_meV_per_atom": 75, "magnetic_order": "none"}, "run_times": {"this_property": ["Our DFT code, r²SCAN+rVV10 single point with Bader charges (14 atoms, 96 k-points): 15 s on 16 vCPUs (AMD EPYC)."]}}